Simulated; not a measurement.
{"formula": "SrGa3Al9O19", "space_group": "P6_3/mmc", "property": "dielectric response", "method": {"name": "r²SCAN perturbation theory, at 0 K", "program": "dft", "known_error": "In our tests against measurements, in r²SCAN, electronic permittivities of main-group and closed-shell compounds were typically 4% too high (65 crystals)."}, "notes": ["The indices and the reflectance, at normal incidence, hold well below the gap and above the vibrations, and the polarisability is by Clausius and Mossotti's relation. A single permittivity is a mean over directions, and the single index and the reflectance follow from the mean electronic permittivity. The principal indices are listed lowest first, and the birefringence is their spread.", "Tensors have x along a and y in the plane of a and b, and a Born tensor is that of the atom at its site's listed position, with a row for each direction of the field. An element's sites are numbered in the structure's order.", "The listed frequencies are harmonic, at Γ and transverse, with each degenerate set given once. Stability away from Γ wasn't calculated.", "The remaining notes are on the crystal's structure and ground state.", "The gap in r²SCAN is typically 20 to 30% too narrow, by our tests."], "caution": "Some of these results are doubtful; see the notes after them.", "values": {"static_permittivity": null, "electronic_permittivity": 3.28, "ionic_permittivity": null, "refractive_index": 1.81, "principal_refractive_indices": [1.803, 1.814, 1.814], "birefringence": 0.011, "reflectance_below_the_gap": 0.083, "electronic_polarisability_Å3_per_formula_unit": 31.2, "static_permittivity_tensor": null, "electronic_permittivity_tensor": [[3.29, 0, 0], [0, 3.29, 0], [0, 0, 3.25]], "born_charges_e": [{"site": "Sr", "mean": 2.6, "tensor": [[2.52, 0, 0], [0, 2.52, 0], [0, 0, 2.76]]}, {"site": "Ga1", "mean": 3.0, "tensor": [[2.76, 0, 0], [0, 2.76, 0], [0, 0, 3.48]]}, {"site": "Ga2", "mean": 2.9, "tensor": [[2.91, 0, 0], [0, 2.91, 0], [0, 0, 2.87]]}, {"site": "Al1", "mean": 2.93, "tensor": [[2.98, 0, 0], [0, 2.98, 0], [0, 0, 2.83]]}, {"site": "Al2", "mean": 3.17, "tensor": [[3.15, 0, 0], [0, 3.15, 0], [0, 0, 3.21]]}, {"site": "Al3", "mean": 2.92, "tensor": [[2.95, 0, 0], [0, 3.04, 0.01], [0, -0.03, 2.78]]}, {"site": "O1", "mean": -2.01, "tensor": [[-1.88, 0, 0], [0, -1.88, 0], [0, 0, -2.29]]}, {"site": "O2", "mean": -2.0, "tensor": [[-1.8, 0, 0], [0, -1.8, 0], [0, 0, -2.39]]}, {"site": "O3", "mean": -2.08, "tensor": [[-1.71, 0, 0], [0, -2.64, 0], [0, 0, -1.89]]}, {"site": "O4", "mean": -2.01, "tensor": [[-1.84, 0, 0], [0, -2.34, 0.16], [0, 0.15, -1.87]]}, {"site": "O5", "mean": -1.97, "tensor": [[-1.92, 0, 0], [0, -2.05, -0.25], [0, -0.37, -1.95]]}], "infrared_active_frequencies_cm-1": [18, 110, 142, 169, 215, 232, 290, 312, 325, 328, 350, 395, 444, 446, 449, 484, 516, 533, 562, 565, 594, 659, 661, 668, 681, 691, 717, 719, 792, 802], "permittivity_that_each_adds": null, "other_optical_frequencies_cm-1": [52, 66, 73, 122, 127, 129, 130, 164, 165, 194, 198, 199, 204, 218, 232, 235, 241, 245, 254, 257, 261, 278, 283, 289, 292, 306, 309, 319, 319, 325, 343, 344, 346, 349, 359, 365, 375, 375, 380, 393, 409, 428, 432, 432, 433, 434, 448, 459, 471, 508, 510, 510, 519, 526, 535, 537, 538, 554, 563, 563, 567, 589, 590, 593, 611, 611, 611, 612, 617, 625, 641, 651, 651, 651, 657, 658, 660, 666, 669, 672, 685, 691, 715, 715, 718, 749, 749, 788, 797, 802, 803, 834, 835, 846, 851, 854], "highest_polar_longitudinal_frequency_cm-1": 867}, "structure": {"cell": {"a": 5.617, "c": 22.149}, "sites": [["Sr", "2c", "1/3", "2/3", 0.25], ["Ga", "2b", 0, 0, 0.25], ["Ga", "4f", "1/3", "2/3", 0.528], ["Al", "2a", 0, 0, 0], ["Al", "4f", "1/3", "2/3", 0.6901], ["Al", "12k", 0.1682, 0.3364, 0.1093], ["O", "4e", 0, 0, 0.1485], ["O", "4f", "1/3", "2/3", 0.0571], ["O", "6h", 0.8137, 0.6274, 0.25], ["O", "12k", 0.1509, 0.3018, 0.5527], ["O", "12k", 0.4978, 0.9956, 0.1483]], "relaxed_in": "r²SCAN", "starting_structure": "a guess, made by putting other elements into another crystal's structure, and relaxing or resizing it with learned potentials"}, "ground_state": {"method": "r²SCAN", "program": "dft", "energy_above_hull_meV_per_atom": 0, "magnetic_order": "none"}, "notes_on_the_results": {"notes": ["The static permittivity is too unsure to count as a result. A polar vibration, at 18 cm⁻¹, is too near zero to tell whether the crystal would distort, since for such a vibration a real frequency under 20 cm⁻¹ can't be told from an imaginary one. As calculated, the static permittivity would be 10.5 in the plane of a and b and 153 along c, with a mean of 58.0. The polar vibrations' mean frequency, weighted by what each adds and taken over inverse squares, is only roughly 19 cm⁻¹.", "The lowest optical vibration's kinetic energy is 84% Ga and 11% Sr, and the highest one's 65% O and 34% Al.", "The structure's symmetry forbids piezoelectricity.", "The remaining notes are on the crystal's structure and ground state.", "The crystal's relaxation began in space group P6_3mc with 64 atoms in the primitive cell, and ended within 0.03 Å of the higher symmetry of space group P6_3/mmc."]}, "run_times": {"this_property": ["r²SCAN DFPT Γ-point phonons, permittivity and Born charges with their ground state (64 atoms, 16 k-points, further k-points of its own for the field's response): 1.9 min on 16 vCPUs (AMD EPYC)."]}}